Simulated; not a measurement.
{"reaction": "SiH2I2 + SiHCl → SiH2ClSiHI2", "what": "Insertion in the gas: SiHCl inserts into the Si–H bond.", "about": "One reaction of two uncharged molecules in the gas. The first is a precursor for atomic layer or chemical vapour deposition, a fragment of one or the product of its earlier exchanges, and the other a co-reactant, etchant, by-product or radical that it may meet. Such reactions run where doses overlap, and are only analogues of those on a surface. The reaction was listed by rule, so the same pair may react faster in another way, and its molecules may never have been made. Each is taken as a monomer, though some, such as BH3 and many of Al's, dimerise. Formulas show which atoms are joined, and no multiple bonds.", "method": {"program": "PySCF 2.15.1, in Gaussian basis sets with density fitting. Elements beyond Kr have scalar-relativistic core potentials, and lighter ones no relativity.", "search": "The learned potential OrbMol-v2 searched each molecule's shapes, conformers and spins. It sought the path from random guesses with the bonds half made, and by drawing the free molecules together, and followed each saddle down on both sides. Isomers of one complex are taken to interconvert freely.", "structures": "The lowest few forms of each molecule and the lowest path's saddles were relaxed in ωB97X-D3(BJ), in def2-TZVP with def2-SVP on C and H. So were that path's intermediates, and the reactants' complex and the deepest one where the potential binds them by over 34 kJ/mol, in one whole spin. That functional also gave the harmonic vibrations (by finite differences), the dipoles, the Mayer bond orders and the Hirshfeld charges, whose free atoms are spherical, spin-restricted Hartree–Fock ones.", "energies": "Single points on those structures in def2-TZVPD, with no counterpoise correction. ωB97M-V is the main method, and each molecule has the spin that is lowest in it. Open shells are unrestricted, and so is a singlet saddle, pair's complex or molecule with a partly filled d shell, where ωB97X-D3(BJ) finds that lower. Those states were tested for stability only in that functional, from which the others start. The d⁰ molecules of Cr, Ru and Os were tested too, unless a doubt says otherwise, but are taken as open shells only where all four functionals prefer that by 8 kJ/mol or more, since exact exchange favours it. Other singlet molecules are restricted and untested. r²SCAN has no exact exchange, and usually puts barriers too low. Spin–orbit coupling is left out, but for the levels of free O, OH and halogen atoms, which are from separate first-order PBE0 runs in our DFT code.", "CCSD(T)": "On restricted Hartree–Fock orbitals with a frozen core, in def2-TZVPP, plus MP2's change on going to def2-QZVPP. It isn't extrapolated to a complete basis. Transition metals' outer s and p shells, and the d shells of Ga to Br and In to I, are correlated in these valence bases with no counterpoise correction, which overbinds their saddles and complexes (by up to 26 kJ/mol, or 39%, in a few tests in MP2).", "thermal_terms": "Ideal gases at 1 bar, of rigid rotors with unscaled harmonic vibrations, each in one conformer. The entropy of modes under about 100 cm⁻¹ is damped by Grimme's formula. All the methods share these terms.", "rates": "Transition-state theory from the free reactants over each saddle, with Eckart's tunnelling. That is in series with their meeting, as hard spheres 5 Å across, and with the products' parting, by detailed balance with such a meeting (or for a single product, with its falling apart at kT/h). They're forward rates, in the limit of high pressure, with any complex in a steady state. An error of 10 kJ/mol changes one eightfold at 300 °C. The shared entropies' error can be tenfold too, and isn't in the spread."}, "known_errors": ["Against measurements on small molecules, ωB97M-V missed three of our five marks. Its reaction enthalpies are off by 7 kJ/mol on average (8%) in 27 cases with no transition metal, which passed, and by 20 (24%) in 14 with one, which missed. Its 16 rates of abstraction are off threefold on average, which passed. Its 12 other rates are off twentyfold, and their changes between like cases by 106%, which missed. The worst are its only two of transition metals: Ti(NMe2)4 with NH3 is ten million times too slow, for no known reason, and Fe(CO)4 with H2, which changes spin, 20,000 times too fast. Its 20 activation energies are off by 7 kJ/mol (42%), which missed. In that order CCSD(T), which lacks that Ti case, is off by 6%, 16%, elevenfold, eightfold and 21%. Four more cases have no calculated rate. Nearly all the rates are of silanes and germanes, and none is of Mo, W, Ru, Rh or Ir, nor of an exchange between centres, a silylation, an addition to an oxo or a transfer of O.", "In 47 random cases with a rate, most of them small, a separate search from other random starts gave one over ten times higher in 1 (2%), by 300,000 times, and over ten times lower in 2.", "DFT refines only the potential's lowest saddle for a stage, unless that fails. "], "molecules": {"SiH2I2": {"spin": "singlet", "reacting_bonds": ["Si–H 1.48 Å, order 0.94"], "charges_e": ["Si +0.24"], "dipole_D": 0.84, "symmetry_number": 2}, "SiHCl": {"spin": "singlet", "dipole_D": 1.05, "symmetry_number": 1}, "SiH2ClSiHI2": {"spin": "singlet", "reacting_bonds": ["Si–Si 2.31 Å, order 0.92", "Si–H 1.48 Å, order 0.95"], "charges_e": ["Si +0.15", "Si +0.23"], "dipole_D": 0.86, "symmetry_number": 1}}, "the_parted_bond_in_the_product": "Si–H 3.12 Å, order 0.00", "reaction_enthalpy_at_298_K_kJ_mol": {"ωB97M-V": -182.4, "PW6B95-D3(BJ)": -196.1, "PBE0-D3(BJ)": -211.7, "r²SCAN-D4": -211.8, "CCSD(T)": -192.6, "range": "29.4 kJ/mol, 15% of their mean size", "signs": "agree"}, "of_which_zero_point_kJ_mol": 9.7, "reaction_entropy_at_298_K_J_mol_K": -158.8, "ωB97M-V_reaction_free_energy_at_1_bar_kJ_mol": {"100 °C": -122.4, "200 °C": -105.4, "300 °C": -88.4, "400 °C": -71.5}, "paths": [{"whole_spin": "singlet", "tries": 192, "path": "The lowest found. A lower one may exist.", "stages": [{"saddle_between": "the reactants' complex and the product, by descents in DFT", "imaginary_mode_cm-1": "318i", "enthalpy_over_the_free_reactants_at_298_K_kJ_mol": {"ωB97M-V": 0.8, "PW6B95-D3(BJ)": -19.0, "PBE0-D3(BJ)": -30.8, "r²SCAN-D4": -33.0, "CCSD(T)": -1.8, "range": "33.8 kJ/mol, 198% of their mean size", "signs": "too near zero to tell"}, "of_which_zero_point_kJ_mol": 1.8, "entropy_at_298_K_J_mol_K": -164.3, "parting": ["Si–H 1.62 Å, order 0.53"], "forming": ["Si–Si 2.43 Å, order 0.66", "Si–H 1.79 Å, order 0.40"], "charge_on_the_first_reactants_atoms_e": 0.06, "structure_Å": "I 0.00 0.00 0.00; Si -0.53 0.09 -2.35; H -1.09 -1.18 -3.21; H 0.80 -0.03 -2.99; I -1.47 2.12 -3.23; Si -2.63 -1.15 -2.29; H -3.12 -1.34 -3.70; Cl -2.39 -3.09 -1.59"}], "lowest_complexes_found": [{"what": "the reactants' complex", "enthalpy_over_the_free_reactants_at_298_K_kJ_mol": {"ωB97M-V": -27.9, "PW6B95-D3(BJ)": -37.5, "PBE0-D3(BJ)": -41.0, "r²SCAN-D4": -35.4, "range": "13.1 kJ/mol, 37% of their mean size", "signs": "agree"}, "entropy_at_298_K_J_mol_K": -153.0, "parting": ["Si–H 1.47 Å, order 0.94"], "forming": ["Si–Si 3.75 Å, order 0.02", "Si–H 3.48 Å, order 0.00"], "other_bonds_between_the_two": ["I–Si 2.82 Å, order 0.48"], "charge_on_the_first_reactants_atoms_e": 0.21}]}], "rates": {"°C": [100, 200, 300, 400], "log10_rate_constant_cm3_per_molecule_and_s": {"ωB97M-V": [-15.2, -15.1, -14.9, -14.8], "PW6B95-D3(BJ)": [-12.4, -12.9, -13.1, -13.3], "PBE0-D3(BJ)": [-10.8, -11.6, -12.1, -12.4], "r²SCAN-D4": [-10.5, -11.3, -11.9, -12.2], "CCSD(T)": [-14.8, -14.8, -14.7, -14.6], "range": [4.7, 3.8, 3.0, 2.6]}, "ωB97M-V_log10_chance_per_collision": [-5.7, -5.6, -5.5, -5.4], "ωB97M-V_limited_at_300_°C_by": "a saddle", "ωB97M-V_tunnelling_factor_at_the_highest_saddle": [1.0, 1.0, 1.0, 1.0]}, "doubts": ["A single product has to lose its energy in collisions, so at a reactor's low pressure the rate can be far lower, or the product may fall apart in another way."], "run_times": ["search over shapes, conformers and spins, with the learned potential OrbMol-v2, 3 runs (3 to 8 atoms): 13 to 14 s each on 4 vCPUs (AMD EPYC).", "ωB97X-D3(BJ) relaxations and vibrations, and single points in four functionals, in PySCF, 2 runs (3 to 5 atoms): 33 to 118 s each on 4 vCPUs (AMD EPYC).", "ωB97X-D3(BJ) relaxations and vibrations, and single points in four functionals, in PySCF (8 atoms): 352 s on 8 vCPUs (AMD EPYC).", "search for a reaction's path, with the learned potential OrbMol-v2, 2 runs (8 atoms): 148 to 229 s each on 16 vCPUs (AMD EPYC).", "ωB97X-D3(BJ) saddle search and vibrations, and single points in four functionals, in PySCF (8 atoms): 801 s on 8 vCPUs (AMD EPYC).", "ωB97X-D3(BJ) relaxation of a complex, its vibrations, and single points in four functionals, in PySCF (8 atoms): 815 s on 8 vCPUs (AMD EPYC).", "CCSD(T) in a triple-zeta basis, and MP2 in that and a quadruple-zeta one, in PySCF, 2 runs (8 atoms): 525 to 1,021 s each on 16 vCPUs (AMD EPYC).", "CCSD(T) in a triple-zeta basis, and MP2 in that and a quadruple-zeta one, in PySCF (5 atoms): 122 s on 8 vCPUs (AMD EPYC).", "CCSD(T) in a triple-zeta basis, and MP2 in that and a quadruple-zeta one, in PySCF (3 atoms): 40 s on 4 vCPUs (AMD EPYC)."]}